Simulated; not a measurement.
{"property": "local vibrational modes of a defect", "host": "litharge-type SnO", "formula": "SnO", "defect": "F on a site of O paired with an interstitial H", "symbol": "F_O–H_i", "charge": "0", "space_group_of_the_host": "P4/nmm", "series": ["Local modes of an interstitial H paired with another defect, in litharge-type SnO", "Local modes of F_O–H_i in litharge-type SnO, by charge", "Local modes of F_O–H_i(0) across hosts"], "method": "Every value is calculated by DFT, and not measured, in the plane-wave PAW program VASP 6.6.1, and is in the meta-GGA r²SCAN unless it's under another method's name. The cell has 72 sites, on the lattice of r²SCAN in our DFT code, with one mean-value k-point, a cutoff of 500 eV and the PAW files F_GW_new, H_GW, O_GW_new and Sn_d. Each run began with a rough one in PBEsol. The form and spin that it starts from were the lowest at this charge in HSE06, in a search of many sites, shapes and spins in our DFT code, on an earlier build, in which this charge is stable for some Fermi levels. That leaves out states whose carrier spreads into the host's bands. Such a search misses a lower form in about 4% of cases. r²SCAN relaxed that start, and moved each light atom (H#2 and F#1) by ±0.02 Å along three axes. The other force constants began as the perfect supercell's in r²SCAN, with guessed springs for new bonds. Those that a local mode needs were then calculated, by further moves along it, until at least 95% of it lay along calculated moves. That analysis is by our own code. To compare methods, the screened hybrid HSE06 and the GGAs PBEsol and RPBE were each set to relax the defect in that cell, and to move it there along the highest of those modes, up to three (only the highest of a degenerate set), allowing for a small change in their shape. All keep that one lattice. Each method's own would change its values. There is no dispersion term, spin–orbit coupling, temperature or zero-point expansion of the lattice.", "lab_check": "For modes of H, r²SCAN passed a check against 43 measured lines, mostly stretches, in Si, Ge, III–V and II–VI compounds and oxides. Taking the anharmonic fundamental where one is given, it was 3.3% off on average and 12% at worst, and its changes between defects in one host were 15% off, with the right sign in all 61 that were over 3%. Ten of those stretches have only a harmonic value, which was 5% too high on average. With the same anharmonic shifts, HSE06 was about 4% off (mostly too high), PBEsol 6% (mostly too low) and RPBE 3%. For modes of heavier atoms, r²SCAN passed a check against 45 measured lines in semiconductors, with none in an oxide. It found no mode for one. Its harmonic values of the rest were 2.0% off on average and 9% at worst, and its changes between defects in one host were 8% off, with the right sign in 269 of the 270 that were over 3%. HSE06 was about 2% off, and PBEsol and RPBE 3 to 4% too low. Over both H and heavier atoms, 45 isotope shifts were 4.6% off. Most of the measured lines were read in abstracts, reviews and tables, and no mode in a gap of the host's bands was among them.", "known_error": "In 95 defects in oxides, nitrides and other crystals with wide gaps, a cell of about twice this size changed local modes by 0.5% on average and 2.6% at most, but for one that relaxed otherwise. A 2×2×2 k-mesh changed those of about 120 defects by 0.2% on average and 3% at most. Harder PAW files at 950 eV changed 115 defects' modes by 0.5% on average and 7% at most. Moving every atom changed three defects' by at most 0.2%. A mode near a band's edge can count as local in one cell and not in another, and one can be missed if it's weakly localised, above all in a gap, or if it lies mostly on a displaced neighbour. Under 1,000 cm⁻¹ HSE06's values, which come from its forces, are now and then rough. ", "definitions": "A local mode here lies outside the perfect crystal's phonon bands (over 1% above their top, or in a gap and 2.5% clear of them), and has at least 30% of its kinetic energy on the light atoms and their neighbours. The defect's other atoms may have modes of their own, which are given apart, and only where they were calculated and lie over 2% above the bands. The point group is that of the atoms within about 3 Å of the defect, to 0.05 Å. Modes that it makes degenerate are given as one, at their mean, since the cell's shape and its k-points can split them, and can lower the point group too. Wavenumbers are harmonic unless they're called anharmonic, and are for each element's commonest isotope. Whether a mode shows in infrared absorption or Raman scattering isn't calculated. A light atom's force constants and own wavenumbers are with every other atom held, along its three principal axes, and aren't lines of a spectrum. Its quartiles are those of the wavenumbers among which its kinetic energy along that axis is shared once all atoms move. Inside the host's bands these are rough, since they rest mostly on the perfect crystal's force constants, and are no sharp lines. A small v is a vacancy.", "notes": ["The perfect host's force constants were calculated with the PAW file Sn_d_GW in place of Sn_d."], "structure_in_r²SCAN": {"shape": "One F lies between the sites, with 2 Sn at 2.15 Å, 1 H at 2.29 Å and 4 O at 2.76 to 2.78 Å. One H lies between the sites, with 2 Sn at 1.93 Å and 1 F at 2.29 Å. A 4-fold site of O is empty, 1.05 Å from the F and 1.24 Å from the H. Those two atoms are 2.29 Å apart.", "point_group": "C2, but within 0.15 Å of C2v", "atoms_Å": {"F#1": "0.000 0.000 0.000", "H#2": "0.005 0.005 -2.291", "Sn#3": "1.935 0.021 -2.330", "Sn#4": "-1.927 -0.026 -2.334", "Sn#5": "-0.018 2.138 0.198", "Sn#6": "0.019 -2.139 0.205"}, "largest_force_left_eV/Å": 0.009}, "electrons_in_r²SCAN": {"net_spin_μB": 0, "least_gap_within_one_spin_at_the_k_point_eV": 0.93, "energies_of_other_net_spins_above_it_unrelaxed_eV": {"2 μB": 0.88}}, "top_of_the_host's_phonon_bands_in_r²SCAN": "535 cm⁻¹, from the force constants of a perfect cell of 120 sites. Those lack the long-range field of the longest longitudinal optical waves, which may lie higher, or in a gap. Without that field a gap among the optical bands can also close, and a mode in it then isn't listed.", "local_modes": [{"r²SCAN_wavenumber_cm⁻¹": 1423, "degeneracy": 1, "lies": "166% above the host's phonon bands", "shares_of_its_kinetic_energy": {"H#2": 0.99}, "moves_for_a_longest_of_1": {"H#2": "-1.00 -0.01 0.00"}, "changes_of_bonds_with_those_moves": {"H#2–Sn#3": 1.0, "H#2–Sn#4": -1.0}, "direction_of_H#2's_move": "90° from the c axis", "isotopes_in_r²SCAN": [{"change": "D in place of H at H#2", "wavenumber_cm⁻¹": 1011, "shift_cm⁻¹": -412.1, "ratio_of_H's_to_D's": 1.408}], "by_method_cm⁻¹": {"r²SCAN": 1423, "HSE06": 1396, "PBEsol": 1375, "RPBE": 1406}, "methods'_range_as_%_of_their_mean": 3.4}, {"r²SCAN_wavenumber_cm⁻¹": 804, "degeneracy": 1, "lies": "50% above the host's phonon bands", "shares_of_its_kinetic_energy": {"H#2": 0.95, "F#1": 0.03}, "moves_for_a_longest_of_1": {"H#2": "0.00 -0.01 -1.00"}, "changes_of_bonds_with_those_moves": {"F#1–H#2": 1.04}, "direction_of_H#2's_move": "1° from the c axis", "isotopes_in_r²SCAN": [{"change": "D in place of H at H#2", "wavenumber_cm⁻¹": 584, "shift_cm⁻¹": -219.8, "ratio_of_H's_to_D's": 1.376}], "by_method_cm⁻¹": {"r²SCAN": 804, "HSE06": 775, "PBEsol": 707, "RPBE": 704}, "methods'_range_as_%_of_their_mean": 13.4}, {"r²SCAN_wavenumber_cm⁻¹": 632, "degeneracy": 1, "lies": "18% above the host's phonon bands", "shares_of_its_kinetic_energy": {"H#2": 0.92}, "moves_for_a_longest_of_1": {"H#2": "0.01 -1.00 0.01"}, "direction_of_H#2's_move": "89° from the c axis", "isotopes_in_r²SCAN": [{"change": "D in place of H at H#2", "no_value": "It then mixes with other modes, or no longer counts as local."}], "by_method_cm⁻¹": {"r²SCAN": 632, "HSE06": 622, "PBEsol": 579, "RPBE": 611}, "methods'_range_as_%_of_their_mean": 8.7}], "light_atoms_in_r²SCAN": [{"atom": "H#2", "neighbours_Å": {"Sn#3": 1.93, "Sn#4": 1.933, "F#1": 2.291}, "principal_axes": [{"axis": "-1.00 -0.01 0.00", "force_constant_eV/Å²": 7.45, "own_wavenumber_cm⁻¹": 1418, "quartiles_cm⁻¹": [1420, 1420, 1420]}, {"axis": "0.00 0.01 1.00", "force_constant_eV/Å²": 2.29, "own_wavenumber_cm⁻¹": 786, "quartiles_cm⁻¹": [800, 800, 800]}, {"axis": "-0.01 1.00 -0.01", "force_constant_eV/Å²": 1.4, "own_wavenumber_cm⁻¹": 615, "quartiles_cm⁻¹": [630, 630, 630]}], "harmonic_zero_point_energy_saved_by_D_meV": 51}, {"atom": "F#1", "neighbours_Å": {"Sn#5": 2.148, "Sn#6": 2.149, "H#2": 2.291}, "principal_axes": [{"axis": "0.01 -1.00 0.00", "force_constant_eV/Å²": 11.0, "own_wavenumber_cm⁻¹": 397, "quartiles_cm⁻¹": [350, 400, 440]}, {"axis": "-0.01 0.00 1.00", "force_constant_eV/Å²": 2.86, "own_wavenumber_cm⁻¹": 202, "quartiles_cm⁻¹": [90, 150, 170]}, {"axis": "1.00 0.01 0.01", "force_constant_eV/Å²": 1.42, "own_wavenumber_cm⁻¹": 142, "quartiles_cm⁻¹": [70, 110, 140]}]}], "bonds_by_method_Å": {"mean from H#2 to Sn#3 and Sn#4": {"r²SCAN": 1.931, "HSE06": 1.935, "PBEsol": 1.945, "RPBE": 1.939}, "mean from F#1 to Sn#5 and Sn#6": {"r²SCAN": 2.148, "HSE06": 2.146, "PBEsol": 2.156, "RPBE": 2.176}}, "host_crystal": {"primitive_cell_Å": ["3.8079 0.0000 0.0000", "0.0000 3.8079 0.0000", "0.0000 0.0000 4.9387"], "supercell_matrices": {"72 sites": [[-1, 1, -2], [3, 0, 0], [-1, -3, 0]]}}, "run_times": ["r²SCAN relaxation, force constants and local modes, in VASP, in the small cell (73 atoms): 3,333 s on 16 vCPUs (Intel Xeon).", "HSE06 relaxation and displacements, in VASP, in the small cell (73 atoms): 4,616 s on 32 vCPUs (AMD EPYC).", "PBEsol relaxation and displacements, in VASP, in the small cell (73 atoms): 631 s on 16 vCPUs (AMD EPYC).", "RPBE relaxation and displacements, in VASP, in the small cell (73 atoms): 1,463 s on 16 vCPUs (AMD EPYC).", "r²SCAN single point at another spin, in VASP, in the small cell (73 atoms): 282 s on 16 vCPUs (AMD EPYC)."]}